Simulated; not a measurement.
{"formula": "Zr3SnO4F6", "space_group": "Fm-3m", "property": "infrared spectrum", "method": {"name": "r²SCAN, from the harmonic vibrations at Γ and the Born charges", "program": "dft", "known_error": "In our tests of r²SCAN on 200 measured infrared and Raman lines of 41 crystals, half of the frequencies were within 1.6% and nine in ten within 7%, soft ones worst, but no intensity was compared with a measurement."}, "notes": ["Only a few kinds of bond are examined in naming a mode's motion, so it may also stretch others.", "The lines are at their harmonic, transverse frequencies, and a negative one is imaginary. Stability away from Γ wasn't calculated. Intensities are areas, averaged over directions and for a mole of the formula as it's written. A relative one has the largest as 100, and is null where symmetry forbids the line. Only the main shares of the kinetic energy are given.", "The values leave out spin–orbit coupling.", "The remaining notes are on the crystal's structure and ground state.", "The gap in r²SCAN is typically 20 to 30% too narrow, by our tests."], "structure": {"cell": {"a": 10.917}, "sites": [["Zr", "24e", 0.2764, 0, 0], ["Sn", "8c", 0.25, 0.25, 0.25], ["O", "32f", 0.3831, 0.3831, 0.3831], ["F", "48h", 0, 0.1639, 0.1639]], "relaxed_in": "r²SCAN", "starting_structure": "a guess, made by putting other elements into another crystal's structure, and relaxing or resizing it with learned potentials"}, "values": {"infrared_active_lines": 7, "strongest_line_cm-1": null, "as_calculated_for_the_unstable_structure": {"strongest_line_cm-1": 368, "its_intensity_km_per_mol": 5848, "total_intensity_km_per_mol": 10203, "highest_polar_longitudinal_frequency_cm-1": 638, "lines": [{"frequency_cm-1": -22, "symmetry": "T2g", "relative_intensity": null, "raman_active": true, "kinetic_energy": "Sn 95%"}, {"frequency_cm-1": 34, "symmetry": "T1u", "relative_intensity": 15, "raman_active": false, "kinetic_energy": "Sn 75%"}, {"frequency_cm-1": 123, "symmetry": "T1g", "relative_intensity": null, "raman_active": false, "kinetic_energy": "Zr 61%, F 35%"}, {"frequency_cm-1": 149, "symmetry": "T2u", "relative_intensity": null, "raman_active": false, "kinetic_energy": "F 89%"}, {"frequency_cm-1": 174, "symmetry": "Eg", "relative_intensity": null, "raman_active": true, "kinetic_energy": "Zr 96%"}, {"frequency_cm-1": 178, "symmetry": "Eu", "relative_intensity": null, "raman_active": false, "kinetic_energy": "F 93%"}, {"frequency_cm-1": 185, "symmetry": "T2g", "relative_intensity": null, "raman_active": true, "kinetic_energy": "O 69%, Zr 28%"}, {"frequency_cm-1": 198, "symmetry": "T1g", "relative_intensity": null, "raman_active": false, "kinetic_energy": "F 67%, Zr 30%"}, {"frequency_cm-1": 203, "symmetry": "T1u", "relative_intensity": 32, "raman_active": false, "kinetic_energy": "F 63%, Zr 36%"}, {"frequency_cm-1": 220, "symmetry": "T2u", "relative_intensity": null, "raman_active": false, "kinetic_energy": "Zr 88%"}, {"frequency_cm-1": 222, "symmetry": "T2g", "relative_intensity": null, "raman_active": true, "kinetic_energy": "F 86%"}, {"frequency_cm-1": 222, "symmetry": "Eg", "relative_intensity": null, "raman_active": true, "kinetic_energy": "F 97%"}, {"frequency_cm-1": 293, "symmetry": "A2u", "relative_intensity": null, "raman_active": false, "kinetic_energy": "O 62%, F 38%"}, {"frequency_cm-1": 303, "symmetry": "T1u", "relative_intensity": 0, "raman_active": false, "kinetic_energy": "F 63%, Zr 34%"}, {"frequency_cm-1": 309, "symmetry": "A1g", "relative_intensity": null, "raman_active": true, "kinetic_energy": "Zr 61%, F 35%"}, {"frequency_cm-1": 328, "symmetry": "A2g", "relative_intensity": null, "raman_active": false, "kinetic_energy": "F 100%", "motion": "stretches Zr–F"}, {"frequency_cm-1": 329, "symmetry": "T1u", "relative_intensity": 17, "raman_active": false, "kinetic_energy": "F 42%, Zr 30%, O 27%"}, {"frequency_cm-1": 349, "symmetry": "T2g", "relative_intensity": null, "raman_active": true, "kinetic_energy": "F 98%"}, {"frequency_cm-1": 363, "symmetry": "T2u", "relative_intensity": null, "raman_active": false, "kinetic_energy": "F 94%", "motion": "stretches Zr–F"}, {"frequency_cm-1": 368, "symmetry": "T1u", "relative_intensity": 100, "raman_active": false, "kinetic_energy": "Zr 40%, O 36%, F 22%", "motion": "stretches Zr–O and Zr–F"}, {"frequency_cm-1": 370, "symmetry": "A1g", "relative_intensity": null, "raman_active": true, "kinetic_energy": "F 62%, Zr 37%"}, {"frequency_cm-1": 380, "symmetry": "T2g", "relative_intensity": null, "raman_active": true, "kinetic_energy": "Zr 56%, O 28%"}, {"frequency_cm-1": 383, "symmetry": "T1g", "relative_intensity": null, "raman_active": false, "kinetic_energy": "O 54%, F 45%", "motion": "stretches Zr–O and Zr–F"}, {"frequency_cm-1": 404, "symmetry": "Eu", "relative_intensity": null, "raman_active": false, "kinetic_energy": "O 93%", "motion": "stretches Zr–O"}, {"frequency_cm-1": 425, "symmetry": "A2u", "relative_intensity": null, "raman_active": false, "kinetic_energy": "F 62%, O 38%"}, {"frequency_cm-1": 428, "symmetry": "T1g", "relative_intensity": null, "raman_active": false, "kinetic_energy": "F 53%, O 40%", "motion": "stretches Zr–F"}, {"frequency_cm-1": 431, "symmetry": "Eg", "relative_intensity": null, "raman_active": true, "kinetic_energy": "F 89%", "motion": "stretches Zr–F"}, {"frequency_cm-1": 453, "symmetry": "T1u", "relative_intensity": 6, "raman_active": false, "kinetic_energy": "F 56%, O 43%", "motion": "stretches Zr–F"}, {"frequency_cm-1": 531, "symmetry": "T2g", "relative_intensity": null, "raman_active": true, "kinetic_energy": "O 97%", "motion": "stretches Zr–O"}, {"frequency_cm-1": 537, "symmetry": "A1g", "relative_intensity": null, "raman_active": true, "kinetic_energy": "O 96%"}, {"frequency_cm-1": 560, "symmetry": "T2u", "relative_intensity": null, "raman_active": false, "kinetic_energy": "O 95%", "motion": "stretches Zr–O"}, {"frequency_cm-1": 610, "symmetry": "T1u", "relative_intensity": 4, "raman_active": false, "kinetic_energy": "O 76%, F 22%", "motion": "stretches Zr–O"}, {"frequency_cm-1": 660, "symmetry": "Eg", "relative_intensity": null, "raman_active": true, "kinetic_energy": "O 86%", "motion": "stretches Zr–O"}]}}, "ground_state": {"method": "r²SCAN", "program": "dft", "energy_above_hull_meV_per_atom": 0, "magnetic_order": "none"}, "notes_on_the_results": {"notes": ["By symmetry, the optical modes are 3A1g + 4Eg + 6T2g, seen in Raman spectra alone; 7T1u, seen in infrared spectra alone; and A2g + 2A2u + 2Eu + 4T1g + 4T2u, seen in neither.", "No line or strength counts as a value, since the structure is unstable.", "The Born charges, as means over directions and each element's atoms, are 5.15 for Zr, 3.68 for Sn, −2.42 for O and −1.58 for F. A line's dipole needn't follow from the mean Born charges, since their principal values run from −2.80 to −0.85 for F. A flat surface's strongest phonon polariton, at which the permittivity is −1, lies at 550 cm⁻¹.", "An imaginary frequency means that in r²SCAN the crystal would distort along that vibration. Moving the atoms along the vibration at 22i cm⁻¹ would lower the space group to R-3m or Immm, or further, depending on how its components are combined."]}, "run_times": {"this_property": ["r²SCAN DFPT Γ-point phonons, permittivity and Born charges with their ground state (28 atoms, 3×3×3 k-mesh, further k-points of its own for the field's response): 78 s on 16 vCPUs (Intel Xeon).", "r²SCAN DFPT Γ-point phonons with their ground state (28 atoms, 5×5×5 k-mesh): 3.5 min on 16 vCPUs (Intel Xeon).", "Together these used 76 vCPU-minutes."]}}